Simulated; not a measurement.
{"formula": "Mg2Hg2SF6", "space_group": "Fd-3m", "property": "Bader charges", "method": {"name": "r²SCAN, with Bader's analysis of the density", "program": "our DFT code", "known_error": "In our tests on over 100 crystals, our DFT code's and VASP's mean charges of an element differed by 0.01 e in the median, and by about 0.3 e at most, in perchlorates, where our DFT code's match a calculation with all the electrons."}, "notes": ["A Bader charge is not an oxidation state: in a salt it's usually smaller, and in an alloy it also counts how the atoms share the space.", "Our own script averages the atoms' charges, and gives any maximum of the density on a bond between two like atoms of a non-metal or metalloid to those atoms.", "The values leave out spin–orbit coupling.", "The remaining notes are on the crystal's structure and ground state.", "The gap of a halide in r²SCAN is typically 25 to 35% too narrow, by our tests.", "With spin–orbit coupling a gap in r²SCAN is usually too narrow, so it needn't be nearer the real one than the gap without."], "structure": {"origin_choice": 2, "cell": {"a": 10.707}, "sites": [["Mg", "16c", 0, 0, 0], ["Hg", "16d", 0.5, 0.5, 0.5], ["S", "8b", 0.375, 0.375, 0.375], ["F", "48f", 0.3168, 0.125, 0.125]], "relaxed_in": "r²SCAN", "starting_structure": "a guess, made by putting other elements into another crystal's structure, and relaxing or resizing it with learned potentials"}, "values": {"mean_charges_e": {"Mg": 1.8, "Hg": 0.97, "S": -0.34, "F": -0.87}, "mean_basin_volumes_Å3": {"Mg": 4.6, "Hg": 19.1, "S": 19.2, "F": 14.5}}, "ground_state": {"method": "r²SCAN", "program": "our DFT code", "energy_above_hull_meV_per_atom": 0, "magnetic_order": "none"}, "run_times": {"this_property": ["Our DFT code, r²SCAN single point with Bader charges (22 atoms, 5×5×5 k-mesh): 25 s on 4 vCPUs (Intel Xeon)."]}}